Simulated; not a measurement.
{"title": "Diffusion of Sn through TiSi₂, as an interstitial", "series": ["Guests in TiSi₂, between the sites", "Sn in silicides, between the sites"], "method": "Plane-wave PAW DFT in our DFT code, in a neutral periodic cell of the ideal crystal, of fixed size, at 0 K, with no zero-point energy or spin–orbit coupling. The learned potential PET-OMat-S 1.0 proposed starting structures, and gives none of the values. r²SCAN relaxed them with quicker settings: a 2×2×2 k-mesh, a smearing of 0.2 eV, coarser grids, larger cores for a host's late metals, and plane waves that fade out around 390 eV. r²SCAN's energies are single points at those structures, on a 6×6×5 mesh (interpolated from a coarser one) with that cutoff at 390 eV and a search for lower electronic and magnetic states, and are extrapolated from a smearing of 0.1 eV to none. PBEsol, RPBE and optB86b-vdW gave single points on the coarse mesh, with spin only where r²SCAN has moments and with those structures stretched to each one's own lattice, and take r²SCAN's correction for the mesh.", "search": "The potential found 33 forms and tried 125 paths between them. r²SCAN then made 34 relaxations, screened the saddles that could matter by single points, and made 26 climbing-image elastic bands, from bent starts. No saddle's vibrations were calculated. The search lets the guest push out a host atom that stays near, but adds no other defect to the ideal crystal. This is diffusion through the perfect lattice, while in a real film grain boundaries are often much faster.", "definitions": "The migration barrier is the highest saddle of the lowest path found on which the guest can travel without end, over the defect's lowest form. The highest saddle over the guest's own element is the solution energy plus the barrier. The guest comes from white (β) Sn. A relaxation volume is by how much the defect would swell the crystal at a fixed shape (which the bulk modulus also assumes), and directions are on the conventional cell's three axes.", "known_errors": "Interstitials' barriers in compounds haven't been checked against measurements. In tests, a final mesh 1.6 times as dense moved 9 barriers by 0.01 eV on average (0.4% of their size, and 0.03 eV at most), and 21 vacancies' formation energies by 0.03 eV on average (1.4% of their size, and 0.13 eV at most). Cells of twice the size moved 14 barriers by 0.09 eV on average (3.0% of their size, and 0.39 eV at most), and 12 vacancies' formation energies by 0.07 eV on average (2.3% of their size, and 0.29 eV at most). VASP in our DFT code's place moved 7 barriers by 0.01 eV on average (0.3% of their size, and 0.02 eV at most), and 4 vacancies' formation energies by 0.01 eV on average (0.3% of their size, and 0.02 eV at most). The search can miss a lower path or form. Of 53 routes that a test searched again, twice as hard and with other potentials, 4 ended with a saddle or a resting form over 0.1 eV lower, and 2 with one that much higher, by up to 23% of the barrier. ", "host": {"name": "TiSi₂", "structure": "the C54 phase", "space_group": "Fddd (70)", "r²SCAN lattice constants, Å": [4.779, 8.227, 8.523], "r²SCAN bulk modulus, GPa": 151, "supercell": "96 sites, at least 11.85 Å from their images", "formation energy, eV per atom": {"r²SCAN": -0.53, "PBEsol": -0.67, "RPBE": -0.52, "optB86b-vdW": -0.55}, "r²SCAN mean Bader charges, e": {"Ti": 1.25, "Si": -0.62}, "r²SCAN chemical potentials, in eV from the pure elements'": {"Ti-rich": {"Ti": 0.0, "Si": -0.79}, "Si-rich": {"Ti": -1.59, "Si": 0.0}}}, "values": {"migration barrier, eV": {"r²SCAN": 1.74, "PBEsol": 1.73, "RPBE": 1.56, "optB86b-vdW": 1.61}, "solution energy, eV": {"r²SCAN": 3.55, "PBEsol": 3.68, "RPBE": 3.6, "optB86b-vdW": 3.54}, "highest saddle over the guest's own element, eV": {"r²SCAN": 5.29, "PBEsol": 5.41, "RPBE": 5.16, "optB86b-vdW": 5.15}, "directions": "That barrier is for travel along [1 0 -1] or any equivalent.", "migration barrier in all three dimensions, eV": {"r²SCAN": 1.89, "PBEsol": 1.91, "RPBE": 1.81, "optB86b-vdW": 1.81}, "with the guest never resting on a host atom's site": {"lowest such form over the lowest of all, eV": {"r²SCAN": 3.22, "PBEsol": 3.12, "RPBE": 2.94, "optB86b-vdW": 2.99}, "migration barrier from that form, eV": {"r²SCAN": 2.32, "PBEsol": 2.27, "RPBE": 2.12, "optB86b-vdW": 2.14}}, "agreement": "r²SCAN, PBEsol, RPBE and optB86b-vdW put the migration barrier from 1.56 to 1.74 eV, a spread of 10% of r²SCAN's value."}, "rates": {"about": "Each is log₁₀ of a rate in s⁻¹, as ν exp(−E/kT) with that functional's energy. ν is 2.3 THz, the frequency in a sine-shaped well of the limiting hop's r²SCAN height, length and mass. That leaves out the entropy and the number of equivalent hops, which can add two or more decades, and an error of 0.1 eV is 0.75 decades at 400 °C.", "one interstitial's passages over the highest saddle": {"100 °C": {"r²SCAN": -11.1, "PBEsol": -10.9, "RPBE": -8.7, "optB86b-vdW": -9.4}, "400 °C": {"r²SCAN": -0.6, "PBEsol": -0.6, "RPBE": 0.7, "optB86b-vdW": 0.3}, "800 °C": {"r²SCAN": 4.2, "PBEsol": 4.3, "RPBE": 5.0, "optB86b-vdW": 4.8}}}, "the lowest form, in r²SCAN": {"form": "The guest is on a site of Si, 0.09 Å from its centre. Empty or shared site: Si (3.1 Å from the guest). An atom of Si (3.5 Å from the guest) lies off the sites, 2.24 Å from an atom of Si. An atom of Si (3.6 Å from the guest) lies off the sites, 2.25 Å from an atom of Si.", "guest's nearest atoms' distances, Å": {"Ti": [2.65, 2.66, 2.82, 2.82, 2.84], "Si": [2.65, 2.7, 2.83, 2.86, 2.87, 3.18, 3.21, 3.25]}, "guest's Bader charge, e": -0.29, "guest's Bader volume, Å³": 19.2, "guest's moment, μB": 0.0, "relaxation volume, Å³": 28.1, "atoms around the guest (x y z from it, Å)": "Ti 1.35 0.65 2.18; Si -1.27 -0.78 2.19; Ti -1.18 0.67 -2.29; Si 1.30 -0.72 -2.25; Ti -2.40 -1.48 -0.03; Ti 0.06 2.82 0.00; Si 0.04 -2.83 -0.05; Ti 2.46 -1.42 -0.06; Si 2.49 1.41 -0.02; Si -2.66 1.04 -0.33; Si 1.22 2.00 -2.16; Si 1.22 -2.12 2.07; Si -1.15 -2.12 -2.17"}, "the highest saddle, in r²SCAN": {"on a hop in which": "an atom of Si moves 3.51 Å, an atom of Si moves 3.51 Å, the guest moves 2.67 Å, an atom of Si moves 1.16 Å and an atom of Si moves 1.16 Å", "guest's nearest atoms' distances, Å": {"Si": [2.52, 2.52, 2.78, 2.78, 2.81, 2.81], "Ti": [2.54, 2.54]}, "guest's moment, μB": 0.0, "relaxation volume, Å³": 32.3, "atoms around the guest (x y z from it, Å)": "Si 1.57 -0.91 -1.75; Si -1.57 0.90 1.75; Ti 1.97 -1.17 1.10; Ti -1.97 1.16 -1.10; Si 0.58 2.49 -1.10; Si -0.59 -2.49 1.10; Si 1.85 1.80 1.09; Si -1.86 -1.81 -1.09; Ti -0.61 3.14 1.06; Ti 0.60 -3.15 -1.06; Ti 3.03 1.06 -1.08; Ti 0.58 1.03 3.18; Ti -0.59 -1.03 -3.18; Ti -3.04 -1.06 1.08"}, "path": {"about": "Energies here are r²SCAN's with the quicker settings, over form A, which is the lowest with the final ones. These hops can be repeated without end, and each round advances the guest by 2.44 Å along [1 0 -1] on average.", "forms": {"A": {"energy, eV": 0.0, "form": "The guest is on a site of Si, 0.09 Å from its centre. Empty or shared site: Si (3.1 Å from the guest). An atom of Si (3.5 Å from the guest) lies off the sites, 2.24 Å from an atom of Si. An atom of Si (3.6 Å from the guest) lies off the sites, 2.25 Å from an atom of Si."}}, "hops": [{"from": "A", "to": "A", "in which": "an atom of Si moves 3.51 Å, an atom of Si moves 3.51 Å, the guest moves 2.67 Å, an atom of Si moves 1.16 Å and an atom of Si moves 1.16 Å", "top, eV": 1.73}, {"from": "A", "to": "A", "in which": "an atom of Si moves 3.37 Å, an atom of Si moves 1.86 Å, an atom of Si moves 1.81 Å, an atom of Si moves 1.28 Å and an atom of Si moves 1.14 Å", "top, eV": 1.5}]}, "run_times": ["r²SCAN relaxation of the perfect supercell, in our DFT code (96 atoms): 31 s on 16 vCPUs (AMD EPYC).", "r²SCAN single points at the full cutoff, on the fine mesh with a search for lower electronic states, and on the coarse mesh, in our DFT code, 7 runs (96 to 97 atoms): 275 to 2,126 s each on 16 vCPUs (AMD EPYC, Intel Xeon).", "single points in PBEsol, RPBE, optB86b-vdW, in our DFT code, 2 runs (96 to 97 atoms): 50 to 285 s each on 8 vCPUs (AMD EPYC).", "relaxations of a reference crystal or molecule in each functional, in our DFT code, 8 runs (2 to 8 atoms): 5 to 85 s each on 8 vCPUs (AMD EPYC).", "a search for forms and paths with the learned potential PET-OMat-S 1.0, which only proposes structures, 2 runs (97 atoms): 2,012 to 2,777 s each on 8 vCPUs (AMD EPYC).", "a stretch of the search for the lowest path, which is many r²SCAN relaxations and elastic bands, in our DFT code, 3 runs (97 atoms): 1,722 to 3,193 s each on 16 vCPUs (AMD EPYC)."]}